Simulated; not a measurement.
{"subject": "Diffusion of B in place of Si, with one Si vacancy, along the coincidence interface of tetragonal MoSi2(110) with Ti-terminated TiN(111)", "series": ["Vacancies, alone or with a guest, diffusing along the coincidence interface of tetragonal MoSi2(110) with Ti-terminated TiN(111), in which the moving element changes", "Diffusion of B in place of Si, with one Si vacancy, along interfaces of MoSi2 (C11b), in which the liner or cap changes"], "method": "Plane-wave PAW r²SCAN, at a cutoff of 510 eV, with no spin–orbit coupling, zero-point energy, tunnelling or entropy. The periodic cell has 135 sites and one defect, 9.0 Å from its images. Its size is fixed, as are the atoms at its second interface, 13.6 Å away through the MoSi2 and 9.6 Å on the other side. The perfect crystal's cell has 81 sites, and meshes that are about as dense. The perfect crystal's lowest form was also relaxed in r²SCAN in a cell of 432 sites. That changes its lowest energy by -0.71 eV in r²SCAN, -0.61 eV in PBEsol and -0.59 eV in RPBE, and the segregation energies count from there. The perfect crystal's barriers are still the smaller cell's. A learned potential proposed the defect's forms and the hops between them, some of several atoms at once, from 4.5 Å into the MoSi2, where heights are negative, to 1.0 Å beyond the interface. The guest wasn't tried on the sites of the TiN or inside that, where it may lie lower. An optimiser of ours then relaxed on r²SCAN's forces the forms that might be lowest, and the forms and saddles of the lowest routes, aiming at 0.03 eV/Å, on 6 k-points and with a Gaussian smearing of 0.25 eV. Those runs had no spin. It passed by those of the host's hops that the potential, corrected by the case's DFT results, put about 0.3 eV or more under their route's top. Hops in which atoms pass from site to site in a ring round the cell, or that take an antisite about half its width from the rest of the defect, were left out. Each relaxed hop was traced from end to end, in steps that move no atom by more than about 1 Å, so a short one may have no points but its ends and its top. No frequencies were calculated. Each energy is a single point on 35 k-points, with a search for lower electronic states, extrapolated from a smearing of 0.15 eV. There the program solves a few k-points and interpolates to the rest, and the search's trials take a coarser mesh. The other methods are such single points on r²SCAN's deciding structures, on 35 k-points, scaled to their own volume of MoSi2: PBEsol (480 eV, lengths × 0.9978) and RPBE (480 eV, lengths × 1.0101). Lengths, charges and moments are r²SCAN's. A route is a chain of hops that carries B on without end, at least partly along the named direction, and its migration barrier is its highest point over that defect's lowest form. A guest and its vacancy or extra atom travel together, within about half the cell's width, so routes on which they part are left out. Of the host's atoms only Si was sent from site to site, so forms and routes with antisites weren't sought, though any that turned up count. They could raise or lower the barrier. Each migration barrier counts from the lowest state in its own cell, so where the interface binds the mover it can have a higher one than the crystal and still carry more.", "known_errors": "In random cases without a gap, a second search, twice as hard and on another potential, changed the easiest direction's value by 0.03 eV on average (2% of the mean value), and by over 0.1 eV in 4 of 32, and the other direction's by 0.02 eV on average (1% of the mean value), and by over 0.1 eV in 3 of 32. In tests, mostly of metals' grain boundaries, a new search in a cell of about twice the area changed the easiest direction's value by 0.15 eV on average (8% of the mean value), and by over 0.1 eV in 7 of 12, and the other direction's by 0.13 eV on average (6% of the mean value), and by over 0.1 eV in 3 of 11. One ordered boundary or interface at 0 K isn't a real one, which is more disordered and has many routes. In MoSi2 and WSi2 a defect's energy can converge slowly with the cell's size. So a weak binding's sign may differ at a lower coverage. ", "lab_check": "This sort missed its lab check, of activation energies along wires' interfaces. Differences between liners or caps were off by 0.39 eV, or 128% of their measured size. Real liners and caps are often amorphous, and ours are crystals.", "clean_interface": {"method": "r²SCAN", "surface_cells_of_wire_and_partner": [4, 9], "angle_between_their_shortest_lattice_vectors_deg": 0.1, "wire_strain_percent": 0, "partner_principal_strains_percent": [0.9, 0.6], "wire_thickness_A": 13.6, "partner_thickness_A": 9.6, "wire_atoms_in_a_full_layer": 12, "wire_atoms_added_at_the_interface": 0, "wires_outer_layers": [{"atoms": 12, "spacing_from_the_partners_first_layer_A": 2.34}], "pairs_across_the_interface": {"Mo-N": {"shortest_A": 3.6}, "Mo-Ti": {"shortest_A": 2.52, "within_3.77_A": {"pairs_per_nm2": 24.0, "mean_A": 3.26}}, "Si-N": {"shortest_A": 3.49}, "Si-Ti": {"shortest_A": 2.47, "within_3.25_A": {"pairs_per_nm2": 19.8, "mean_A": 2.66}}}, "work_of_separation_J_m2": 4.33, "work_of_parting_one_layer_within_the_wire_J_m2": 3.93, "found_by": "learned potentials' searches over translations and the number of the wire's formula units, with the lowest forms relaxed in r²SCAN. The orientation and termination were chosen, and the interface was kept sharp."}, "in_the_perfect_crystal": [{"defect": "B in place of Si, with one Si vacancy", "searched": {"PET-MAD": {"starts": 42, "forms": 14, "paths": 50}, "r²SCAN": {"forms": 12, "paths": 2, "further_tops_looked_at": 2}}, "forms": [{"form": "A", "B": {"neighbours_A": {"Mo": [2.38, 2.51, 2.51, 2.57, 2.77], "Si": [2.41, 2.56, 2.61, 2.61, 2.66]}, "next_atom_beyond_those_A": 3.16, "Voronoi_volume_A3": 12.6, "from_the_nearest_Si_site_A": 0.15, "Bader_charge_e": -0.57}, "emptiest_Si_site_before_it_was_emptied": {"neighbours_A": {"Si": [2.58, 2.63, 2.63, 2.63, 2.63, 3.2, 3.2, 3.2, 3.2], "Mo": [2.6, 2.6, 2.6, 2.6, 2.62]}, "next_atom_beyond_those_A": 4.11, "Voronoi_volume_A3": 13.4}, "nearest_atom_to_that_site_now_A": 2.47, "B_to_that_A": 5.08, "over_the_lowest_form_eV": {"r²SCAN": 0.0}}, {"form": "B", "B": {"neighbours_A": {"Si": [2.4, 2.61, 2.61, 2.62, 2.62], "Mo": [2.5, 2.51, 2.51, 2.51, 2.76]}, "next_atom_beyond_those_A": 3.19, "Voronoi_volume_A3": 12.6, "from_the_nearest_Si_site_A": 0.14, "Bader_charge_e": -0.56}, "emptiest_Si_site_before_it_was_emptied": {"neighbours_A": {"Si": [2.58, 2.63, 2.63, 2.63, 2.63, 3.2, 3.2, 3.2, 3.2], "Mo": [2.6, 2.6, 2.6, 2.6, 2.62]}, "next_atom_beyond_those_A": 4.11, "Voronoi_volume_A3": 13.4}, "nearest_atom_to_that_site_now_A": 2.46, "B_to_that_A": 6.31, "over_the_lowest_form_eV": {"r²SCAN": 0.04}}, {"form": "C", "B": {"neighbours_A": {"Mo": [2.37, 2.52, 2.52, 2.7, 2.76], "Si": [2.43, 2.44, 2.53, 2.54]}, "next_atom_beyond_those_A": 3.08, "Voronoi_volume_A3": 13.5, "from_the_nearest_Si_site_A": 0.21, "Bader_charge_e": -0.6}, "emptiest_Si_site_before_it_was_emptied": {"neighbours_A": {"Si": [2.58, 2.63, 2.63, 2.63, 2.63, 3.2, 3.2, 3.2, 3.2], "Mo": [2.6, 2.6, 2.6, 2.6, 2.62]}, "next_atom_beyond_those_A": 4.11, "Voronoi_volume_A3": 13.4}, "nearest_atom_to_that_site_now_A": 2.47, "B_to_that_A": 2.84, "over_the_lowest_form_eV": {"r²SCAN": 0.08}}, {"form": "D", "B": {"neighbours_A": {"Si": [2.46, 2.59, 2.59, 2.59, 2.59, 3.19, 3.19, 3.19, 3.19], "Mo": [2.55, 2.55, 2.55, 2.55, 2.58]}, "next_atom_beyond_those_A": 4.06, "Voronoi_volume_A3": 12.7, "from_the_nearest_Si_site_A": 0.07, "Bader_charge_e": -0.54}, "emptiest_Si_site_before_it_was_emptied": {"neighbours_A": {"Si": [2.58, 2.63, 2.63, 2.63, 2.63, 3.2, 3.2, 3.2, 3.2], "Mo": [2.6, 2.6, 2.6, 2.6, 2.62]}, "next_atom_beyond_those_A": 4.11, "Voronoi_volume_A3": 13.4}, "nearest_atom_to_that_site_now_A": 2.47, "B_to_that_A": 5.31, "over_the_lowest_form_eV": {"r²SCAN": 0.09}}, {"form": "E", "B": {"neighbours_A": {"Si": [2.39, 2.46, 2.46, 2.7, 2.7], "Mo": [2.44, 2.44, 2.62, 2.62, 2.77]}, "next_atom_beyond_those_A": 3.2, "Voronoi_volume_A3": 12.7, "from_the_nearest_Si_site_A": 0.2, "Bader_charge_e": -0.61}, "emptiest_Si_site_before_it_was_emptied": {"neighbours_A": {"Si": [2.58, 2.63, 2.63, 2.63, 2.63, 3.2, 3.2, 3.2, 3.2], "Mo": [2.6, 2.6, 2.6, 2.6, 2.62]}, "next_atom_beyond_those_A": 4.11, "Voronoi_volume_A3": 13.4}, "nearest_atom_to_that_site_now_A": 2.46, "B_to_that_A": 3.06, "over_the_lowest_form_eV": {"r²SCAN": 0.1}}, {"form": "F", "B": {"neighbours_A": {"Si": [1.94, 1.94]}, "next_atom_beyond_those_A": 2.35, "Voronoi_volume_A3": 14.6, "from_the_nearest_Si_site_A": 1.64, "Bader_charge_e": -1.53}, "emptiest_Si_site_before_it_was_emptied": {"neighbours_A": {"Si": [2.58, 2.63, 2.63, 2.63, 2.63, 3.2, 3.2, 3.2, 3.2], "Mo": [2.6, 2.6, 2.6, 2.6, 2.62]}, "next_atom_beyond_those_A": 4.11, "Voronoi_volume_A3": 13.4}, "nearest_atom_to_that_site_now_A": 1.68, "B_to_that_A": 1.68, "over_the_lowest_form_eV": {"r²SCAN": 0.24}}], "main_hops": [{"hop": 1, "between_forms": ["E", "F"], "atoms_that_move_A": [["B", 1.59]], "B_at_the_top": {"neighbours_A": {"Si": [1.98, 1.98], "Mo": [2.34, 2.34, 2.52]}, "next_atom_beyond_those_A": 2.99, "Voronoi_volume_A3": 14.4, "Bader_charge_e": -1.37}, "top_over_its_two_ends_eV": {"r²SCAN": [0.14, 0.0]}, "top_over_the_lowest_form_eV": {"r²SCAN": 0.24}}, {"hop": 2, "between_forms": ["C", "E"], "atoms_that_move_A": [["Si", 2.44]], "Si_at_the_top": {"neighbours_A": {"Mo": [2.36, 2.45, 2.69], "Si": [2.39, 2.73, 2.86], "B": [2.6]}, "next_atom_beyond_those_A": 3.0, "Voronoi_volume_A3": 16.2, "Bader_charge_e": 0.07}, "top_over_its_two_ends_eV": {"r²SCAN": [0.54, 0.52]}, "top_over_the_lowest_form_eV": {"r²SCAN": 0.61}}], "lowest_route_in_any_direction": {"hops_in_a_repeat": 6, "repeat_A": 3.2, "highest_hop": 2, "migration_barrier_eV": {"r²SCAN": 0.61, "PBEsol": 0.61, "RPBE": 0.55}}}], "at_the_interface": [{"defect": "B in place of Si, with one Si vacancy", "searched": {"PET-MAD": {"starts": 178, "forms": 181, "paths": 1163}, "r²SCAN": {"forms": 54, "paths": 32, "further_tops_looked_at": 28}}, "forms": [{"form": "A", "B": {"height_A": -1.48, "neighbours_A": {"Si": [2.27, 2.56, 2.62, 2.62, 2.96, 2.96], "Mo": [2.29, 2.47, 2.48, 2.51], "Ti": [2.35]}, "next_atom_beyond_those_A": 3.91, "Voronoi_volume_A3": 11.5, "from_the_nearest_Si_site_A": 0.11, "Bader_charge_e": -0.81}, "emptiest_Si_site_before_it_was_emptied": {"height_A": -1.41, "neighbours_A": {"Mo": [2.44, 2.6, 2.64, 2.64], "Si": [2.45, 2.56, 2.56, 2.57, 3.03, 3.03], "Ti": [2.47]}, "next_atom_beyond_those_A": 3.97, "Voronoi_volume_A3": 12.9}, "nearest_atom_to_that_site_now_A": 2.26, "B_to_that_A": 5.22, "over_the_lowest_form_eV": {"r²SCAN": 0.0}}, {"form": "B", "B": {"height_A": -0.51, "neighbours_A": {"Si": [2.04], "Mo": [2.12, 2.25, 2.25], "Ti": [2.32, 2.43, 2.43]}, "next_atom_beyond_those_A": 2.86, "Voronoi_volume_A3": 10.4, "from_the_nearest_Si_site_A": 1.04, "Bader_charge_e": -1.44}, "emptiest_Si_site_before_it_was_emptied": {"height_A": -1.41, "neighbours_A": {"Mo": [2.44, 2.6, 2.64, 2.64], "Si": [2.45, 2.56, 2.56, 2.57, 3.03, 3.03], "Ti": [2.47]}, "next_atom_beyond_those_A": 3.97, "Voronoi_volume_A3": 12.9}, "nearest_atom_to_that_site_now_A": 2.01, "B_to_that_A": 4.71, "host_atoms_well_off_their_sites": 1, "over_the_lowest_form_eV": {"r²SCAN": 0.04}}, {"form": "C", "B": {"height_A": -1.17, "neighbours_A": {"Mo": [2.41, 2.44, 2.47, 2.67], "Si": [2.54, 2.57, 2.62, 2.8], "Ti": [2.67, 2.72]}, "next_atom_beyond_those_A": 3.12, "Voronoi_volume_A3": 13.2, "from_the_nearest_Si_site_A": 0.13, "Bader_charge_e": -0.76}, "emptiest_Si_site_before_it_was_emptied": {"height_A": -1.41, "neighbours_A": {"Mo": [2.44, 2.6, 2.64, 2.64], "Si": [2.45, 2.56, 2.56, 2.57, 3.03, 3.03], "Ti": [2.47]}, "next_atom_beyond_those_A": 3.97, "Voronoi_volume_A3": 12.9}, "nearest_atom_to_that_site_now_A": 2.17, "B_to_that_A": 4.4, "over_the_lowest_form_eV": {"r²SCAN": 0.9}}, {"form": "D", "B": {"height_A": -1.23, "neighbours_A": {"Mo": [2.22, 2.27], "Si": [2.4, 2.48], "Ti": [2.62]}, "next_atom_beyond_those_A": 3.0, "Voronoi_volume_A3": 15.4, "from_the_nearest_Si_site_A": 1.08, "Bader_charge_e": -0.71}, "emptiest_Si_site_before_it_was_emptied": {"height_A": -1.39, "neighbours_A": {"Mo": [2.46, 2.58, 2.62, 2.62], "Si": [2.46, 2.59, 2.59, 2.6, 3.04, 3.04], "Ti": [2.47]}, "next_atom_beyond_those_A": 3.96, "Voronoi_volume_A3": 13.1}, "nearest_atom_to_that_site_now_A": 1.52, "B_to_that_A": 1.52, "over_the_lowest_form_eV": {"r²SCAN": 0.91}}, {"form": "E", "B": {"height_A": -0.61, "neighbours_A": {"Mo": [2.07, 2.27, 2.32], "Ti": [2.23, 2.55, 2.57]}, "next_atom_beyond_those_A": 2.93, "Voronoi_volume_A3": 12.6, "from_the_nearest_Si_site_A": 1.18, "Bader_charge_e": -1.01}, "emptiest_Si_site_before_it_was_emptied": {"height_A": -1.39, "neighbours_A": {"Mo": [2.46, 2.58, 2.62, 2.62], "Si": [2.46, 2.59, 2.59, 2.6, 3.04, 3.04], "Ti": [2.47]}, "next_atom_beyond_those_A": 3.96, "Voronoi_volume_A3": 13.1}, "nearest_atom_to_that_site_now_A": 1.68, "B_to_that_A": 1.68, "host_atoms_well_off_their_sites": 1, "over_the_lowest_form_eV": {"r²SCAN": 1.41}}, {"form": "F", "B": {"height_A": -0.44, "neighbours_A": {"Si": [2.03, 2.09], "Mo": [2.15], "Ti": [2.22, 2.39]}, "next_atom_beyond_those_A": 2.68, "Voronoi_volume_A3": 11.0, "from_the_nearest_Si_site_A": 1.31, "Bader_charge_e": -1.55}, "emptiest_Si_site_before_it_was_emptied": {"height_A": -1.39, "neighbours_A": {"Mo": [2.46, 2.58, 2.62, 2.62], "Si": [2.46, 2.59, 2.59, 2.6, 3.04, 3.04], "Ti": [2.47]}, "next_atom_beyond_those_A": 3.96, "Voronoi_volume_A3": 13.1}, "nearest_atom_to_that_site_now_A": 2.34, "B_to_that_A": 4.25, "host_atoms_well_off_their_sites": 1, "over_the_lowest_form_eV": {"r²SCAN": 2.11}}], "main_hops": [{"hop": 1, "between_forms": ["one that isn't listed", "one that isn't listed"], "atoms_that_move_A": [["Si", 2.58], ["Si", 2.09]], "Si_at_the_top": {"height_A": -1.06, "neighbours_A": {"Si": [2.65, 2.65, 2.75, 2.95], "Ti": [2.68, 2.71, 3.11], "Mo": [2.76, 2.95, 3.26]}, "next_atom_beyond_those_A": 3.41, "Voronoi_volume_A3": 18.3, "Bader_charge_e": -0.57}, "top_over_the_lowest_form_eV": {"r²SCAN": 2.18}}, {"hop": 2, "between_forms": ["F", "one that isn't listed"], "atoms_that_move_A": [["B", 1.85], ["Si", 1.74]], "B_at_the_top": {"height_A": -0.87, "neighbours_A": {"Si": [2.12, 2.17, 2.58, 2.72], "Mo": [2.2, 2.62], "Ti": [2.42, 2.65]}, "next_atom_beyond_those_A": 3.01, "Voronoi_volume_A3": 11.9, "Bader_charge_e": -1.08}, "top_over_the_lowest_form_eV": {"r²SCAN": 2.24}}, {"hop": 3, "between_forms": ["E", "D"], "atoms_that_move_A": [["Mo", 1.88]], "Mo_at_the_top": {"height_A": -1.09, "neighbours_A": {"Si": [2.43, 2.55, 2.56], "B": [2.46], "Ti": [2.52]}, "next_atom_beyond_those_A": 2.97, "Voronoi_volume_A3": 15.7, "Bader_charge_e": -0.12}, "top_over_its_two_ends_eV": {"r²SCAN": [0.83, 1.33]}, "top_over_the_lowest_form_eV": {"r²SCAN": 2.24}}, {"hop": 4, "between_forms": ["F", "C"], "atoms_that_move_A": [["Si", 2.62], ["B", 1.98]], "B_at_the_top": {"height_A": -0.76, "neighbours_A": {"Si": [2.12, 2.14], "Mo": [2.13], "Ti": [2.31]}, "next_atom_beyond_those_A": 2.63, "Voronoi_volume_A3": 12.4, "Bader_charge_e": -1.19}, "top_over_its_two_ends_eV": {"r²SCAN": [0.16, 1.37]}, "top_over_the_lowest_form_eV": {"r²SCAN": 2.27}}], "lowest_route_along_[-111]": {"hops_in_a_repeat": 20, "repeat_A": {"[-111]": 4.54, "the normal to [-111]": 7.84}, "highest_hop": 4, "migration_barrier_eV": {"r²SCAN": 2.27, "PBEsol": 2.35, "RPBE": 2.11}}, "lowest_route_along_the_normal_to_[-111]": {"hops_in_a_repeat": 20, "repeat_A": {"[-111]": 4.54, "the normal to [-111]": 7.84}, "highest_hop": 4, "migration_barrier_eV": {"r²SCAN": 2.27, "PBEsol": 2.35, "RPBE": 2.11}}}], "result": {"in the perfect crystal": {"migration_barrier_eV": {"r²SCAN": 0.61, "PBEsol": 0.61, "RPBE": 0.55}}, "along [-111]": {"migration_barrier_eV": {"r²SCAN": 2.27, "PBEsol": 2.35, "RPBE": 2.11}}, "along the normal to [-111]": {"migration_barrier_eV": {"r²SCAN": 2.27, "PBEsol": 2.35, "RPBE": 2.11}}, "segregation_energy_eV_negative_if_bound": {"r²SCAN": -1.76, "PBEsol": -1.55, "RPBE": -1.57}, "easiest_top_over_the_lowest_state_in_the_perfect_crystal_eV": {"r²SCAN": 0.51, "PBEsol": 0.8, "RPBE": 0.54}, "easiest_direction_less_the_perfect_crystal_eV": {"r²SCAN": 1.65, "PBEsol": 1.73, "RPBE": 1.56}, "agreement": "The methods agree on the sign. In r²SCAN, PBEsol and RPBE the migration barrier is higher along the interface. They span 0.17 eV, or 10% of the largest.", "with_the_segregation_energy_counted": {"about": "That difference plus the segregation energy is the change in the activation energy of the flux that this defect carries, while it's dilute and in equilibrium with the perfect crystal. A strongly bound one soon fills its sites, and then gains less. Another defect may carry more.", "easiest_direction_less_the_perfect_crystal_eV": {"r²SCAN": -0.11, "PBEsol": 0.18, "RPBE": -0.01}, "agreement": "The methods disagree on the sign. In r²SCAN that flux has a lower activation energy along the interface. In PBEsol that flux has a higher activation energy along the interface. In RPBE the difference is within 0.05 eV of zero. They span 0.29 eV, or 161% of the largest."}, "log10_rates": {"about": "The common logarithm of (kT/h) exp(−E/kT), per second, with that migration barrier as E. The prefactor is assumed, and entropies and correlation are left out, so it may be off by a few powers of ten. It's for a defect that is already there.", "at_100_C": {"easiest direction": {"r²SCAN": -17.8, "PBEsol": -18.8, "RPBE": -15.6, "spread": 3.2}, "perfect crystal": {"r²SCAN": 4.7, "PBEsol": 4.7, "RPBE": 5.5, "spread": 0.8}}, "at_400_C": {"easiest direction": {"r²SCAN": -3.8, "PBEsol": -4.4, "RPBE": -2.7, "spread": 1.7}, "perfect crystal": {"r²SCAN": 8.6, "PBEsol": 8.6, "RPBE": 9.0, "spread": 0.4}}}}, "structures": {"of": "B in place of Si, with one Si vacancy, at the interface, relaxed in r²SCAN", "cell_A": [[9.0347, 0.0, 0.0], [4.4959, 7.8367, 0.0], [1.122, 0.6498, 23.1592]], "interface_at_z_A": 11.58, "symbols": "Mo Mo Mo Mo N N N N N N N N N Ti Ti Ti Ti Ti Ti Ti Ti Ti Si Si Si Si Si Si Si Si Mo Mo Mo Mo Mo Mo Mo Mo Mo Mo Mo Mo Mo Mo Mo Mo Mo Mo Mo Mo Ti Ti Ti Ti Ti Ti Ti Ti Ti N N N N N N N N N Ti Ti Ti Ti Ti Ti Ti Ti Ti N N N N N N N N N Ti Ti Ti Ti Ti Ti Ti Ti Ti Si Si Si Si Si Si Si Si Si Si Si Si Si Si Si Si Si Si Si Si Si Si Si Si Si Si Si Si Si Si Si Si Si Si Si Si Si Si B", "lowest_form_A": [[6.08, 7.78, 22.3], [10.6, 7.78, 22.23], [3.84, 3.87, 22.32], [8.34, 3.87, 22.3], [10.6, 6.02, 18.74], [7.62, 0.83, 18.73], [9.1, 3.43, 18.81], [4.58, 6.04, 18.8], [1.58, 0.82, 18.81], [3.08, 3.43, 18.8], [7.6, 6.05, 18.8], [4.58, 0.82, 18.74], [6.09, 3.43, 18.8], [9.11, 5.2, 19.95], [10.59, 7.78, 19.71], [7.58, 2.53, 19.94], [12.1, 5.19, 19.9], [13.57, 7.78, 19.94], [10.6, 2.55, 20.03], [6.1, 5.18, 20.01], [7.62, 7.78, 19.95], [4.6, 2.54, 19.9], [3.79, 1.31, 22.15], [10.63, 2.57, 22.5], [8.43, 1.29, 22.16], [6.06, 2.59, 22.18], [6.07, 5.16, 22.48], [12.87, 6.44, 22.18], [10.64, 5.1, 22.15], [8.3, 6.46, 22.19], [6.11, 5.18, 1.39], [10.6, 5.18, 1.35], [3.84, 1.25, 1.35], [8.35, 1.25, 1.4], [7.22, 3.21, 3.65], [2.71, 3.21, 3.66], [9.47, 7.13, 3.64], [4.96, 7.13, 3.65], [8.36, 1.26, 5.93], [3.85, 1.25, 5.91], [10.6, 5.18, 5.91], [6.1, 5.18, 5.93], [4.96, 7.13, 8.22], [9.48, 7.13, 8.19], [2.74, 3.23, 8.14], [7.23, 3.22, 8.22], [6.09, 5.17, 10.48], [10.6, 5.32, 10.4], [3.96, 1.18, 10.4], [8.23, 1.18, 10.42], [4.6, 2.58, 12.7], [6.09, 5.17, 12.97], [7.57, 7.76, 12.68], [7.6, 2.57, 12.75], [9.07, 5.17, 12.68], [10.6, 7.78, 12.44], [10.61, 2.56, 12.53], [12.14, 5.17, 12.7], [13.62, 7.77, 12.75], [6.09, 1.68, 13.82], [7.61, 4.3, 13.93], [9.1, 6.92, 13.8], [9.12, 1.7, 13.84], [10.6, 4.29, 13.82], [12.09, 6.92, 13.82], [3.07, 1.69, 13.82], [4.57, 4.29, 13.93], [6.09, 6.92, 13.93], [4.61, 0.81, 15.0], [6.08, 3.4, 15.12], [7.62, 6.06, 15.12], [7.58, 0.8, 15.02], [9.11, 3.42, 15.06], [10.6, 6.06, 15.0], [1.58, 0.82, 15.06], [3.07, 3.43, 15.05], [4.55, 6.05, 15.12], [10.59, 7.78, 16.27], [7.62, 2.56, 16.32], [9.11, 5.16, 16.32], [13.62, 7.8, 16.32], [10.61, 2.56, 16.32], [12.1, 5.16, 16.32], [7.58, 7.8, 16.32], [4.57, 2.55, 16.32], [6.09, 5.17, 16.36], [9.08, 6.9, 17.53], [6.1, 1.7, 17.53], [7.59, 4.3, 17.62], [12.12, 6.91, 17.52], [9.1, 1.68, 17.58], [10.61, 4.31, 17.56], [6.08, 6.91, 17.62], [3.09, 1.69, 17.56], [4.59, 4.3, 17.61], [8.36, 6.49, 1.32], [6.08, 7.78, 1.37], [3.83, 6.48, 1.37], [10.59, 7.78, 1.32], [6.1, 2.56, 1.37], [3.82, 3.86, 1.43], [1.6, 2.57, 1.44], [8.35, 3.87, 1.37], [9.49, 4.53, 3.66], [7.21, 5.82, 3.67], [4.98, 4.53, 3.68], [11.72, 5.82, 3.65], [7.24, 0.6, 3.67], [4.96, 1.9, 3.65], [2.73, 0.6, 3.66], [9.47, 1.9, 3.68], [10.62, 2.56, 5.94], [8.34, 3.86, 5.96], [6.12, 2.57, 5.94], [3.83, 3.86, 5.97], [12.88, 6.49, 5.94], [10.59, 7.78, 5.93], [8.36, 6.48, 5.92], [6.08, 7.78, 5.96], [2.72, 0.64, 8.24], [9.5, 1.91, 8.3], [7.21, 0.59, 8.23], [4.97, 1.91, 8.2], [4.96, 4.52, 8.29], [11.74, 5.82, 8.2], [9.51, 4.5, 8.24], [7.21, 5.82, 8.26], [8.39, 6.5, 10.47], [6.03, 8.07, 10.5], [12.84, 6.51, 10.49], [6.11, 2.52, 10.49], [3.58, 3.72, 10.53], [8.58, 3.68, 10.5], [10.58, 7.77, 10.1]], "top_of_the_easiest_route_A": [[6.08, 7.78, 22.3], [10.6, 7.78, 22.23], [3.84, 3.87, 22.32], [8.34, 3.87, 22.3], [10.6, 6.02, 18.74], [7.62, 0.83, 18.73], [9.1, 3.43, 18.81], [4.58, 6.04, 18.8], [1.58, 0.82, 18.81], [3.08, 3.43, 18.8], [7.6, 6.05, 18.8], [4.58, 0.82, 18.74], [6.09, 3.43, 18.8], [9.11, 5.2, 19.95], [10.59, 7.78, 19.71], [7.58, 2.53, 19.94], [12.1, 5.19, 19.9], [13.57, 7.78, 19.94], [10.6, 2.55, 20.03], [6.1, 5.18, 20.01], [7.62, 7.78, 19.95], [4.6, 2.54, 19.9], [3.79, 1.31, 22.15], [10.63, 2.57, 22.5], [8.43, 1.29, 22.16], [6.06, 2.59, 22.18], [6.07, 5.16, 22.48], [12.87, 6.44, 22.18], [10.64, 5.1, 22.15], [8.3, 6.46, 22.19], [6.12, 5.19, 1.39], [10.62, 5.19, 1.35], [3.86, 1.26, 1.35], [8.36, 1.26, 1.39], [7.25, 3.23, 3.65], [2.74, 3.23, 3.65], [9.5, 7.15, 3.63], [4.99, 7.15, 3.65], [8.4, 1.28, 5.93], [3.89, 1.28, 5.9], [10.65, 5.2, 5.89], [6.13, 5.2, 5.92], [5.01, 7.15, 8.25], [9.51, 7.15, 8.11], [2.78, 3.26, 8.11], [7.27, 3.27, 8.22], [6.33, 5.24, 10.46], [10.68, 5.21, 10.4], [3.95, 1.23, 10.41], [8.4, 1.38, 10.4], [4.57, 2.54, 12.72], [6.02, 5.16, 12.92], [7.56, 7.73, 12.68], [7.59, 2.58, 12.74], [9.03, 5.17, 12.7], [10.54, 7.76, 12.58], [10.59, 2.52, 12.55], [12.05, 5.14, 12.77], [13.6, 7.74, 12.69], [6.09, 1.66, 13.82], [7.57, 4.29, 13.92], [9.07, 6.89, 13.83], [9.09, 1.66, 13.84], [10.56, 4.26, 13.86], [12.07, 6.91, 13.83], [3.05, 1.66, 13.84], [4.53, 4.26, 13.93], [6.06, 6.9, 13.92], [4.58, 0.79, 15.01], [6.06, 3.39, 15.11], [7.59, 6.04, 15.1], [7.58, 0.79, 15.03], [9.09, 3.42, 15.07], [10.57, 6.04, 15.04], [1.56, 0.8, 15.06], [3.04, 3.4, 15.07], [4.52, 6.04, 15.12], [10.58, 7.77, 16.28], [7.6, 2.55, 16.32], [9.09, 5.15, 16.32], [13.6, 7.79, 16.32], [10.59, 2.54, 16.32], [12.08, 5.14, 16.33], [7.56, 7.79, 16.32], [4.56, 2.55, 16.32], [6.07, 5.16, 16.36], [9.07, 6.9, 17.53], [6.09, 1.7, 17.53], [7.58, 4.3, 17.62], [12.12, 6.9, 17.53], [9.09, 1.68, 17.57], [10.6, 4.3, 17.57], [6.07, 6.9, 17.62], [3.08, 1.68, 17.57], [4.58, 4.3, 17.61], [8.37, 6.5, 1.32], [6.1, 7.79, 1.37], [3.85, 6.49, 1.37], [10.61, 7.79, 1.31], [6.12, 2.57, 1.37], [3.83, 3.86, 1.43], [1.62, 2.58, 1.44], [8.36, 3.88, 1.37], [9.52, 4.55, 3.64], [7.24, 5.84, 3.67], [5.01, 4.55, 3.68], [11.75, 5.84, 3.65], [7.27, 0.62, 3.67], [4.99, 1.91, 3.65], [2.76, 0.62, 3.66], [9.5, 1.92, 3.67], [10.67, 2.59, 5.94], [8.38, 3.89, 5.94], [6.15, 2.6, 5.96], [3.88, 3.89, 5.95], [12.92, 6.52, 5.94], [10.63, 7.81, 5.91], [8.4, 6.51, 5.94], [6.11, 7.81, 5.98], [2.78, 0.66, 8.23], [9.57, 1.96, 8.26], [7.27, 0.66, 8.22], [5.02, 1.91, 8.24], [11.77, 5.84, 8.15], [9.56, 4.54, 8.21], [7.28, 5.89, 8.22], [8.54, 6.59, 10.44], [6.1, 8.15, 10.49], [14.04, 4.57, 8.3], [12.09, 7.07, 10.39], [6.15, 2.56, 10.48], [12.28, 3.47, 10.64], [8.53, 3.82, 10.48], [4.24, 5.36, 10.82]]}, "run_times": ["search for forms and paths on the learned potential PET-MAD (134 atoms): 4,617 s on 16 vCPUs (AMD EPYC).", "r²SCAN relaxations of forms, paths and saddles in the DFT code, 23 runs (134 atoms): 14 to 210 s each on one H100.", "force constants on the learned potential PET-MAD, from which DFT's optimiser starts, 19 runs (134 atoms): 33 to 335 s each on 8 vCPUs (AMD EPYC, Intel Xeon).", "search for forms and paths on the learned potential PET-MAD, 22 runs (80 to 134 atoms): 2 to 1,628 s each on 8 vCPUs (AMD EPYC, Intel Xeon).", "r²SCAN relaxations of forms, paths and saddles in the DFT code, 7 runs (80 to 134 atoms): 413 to 2,399 s each on 8 vCPUs (AMD EPYC 9755, Intel Xeon 6975P-C).", "r²SCAN single point, with a search for lower electronic states, in the DFT code, 12 runs (134 to 432 atoms): 37 to 69 s each on one H100.", "PBEsol stresses of the perfect crystal, for its lattice, in the DFT code (3 atoms): 20 s on 16 vCPUs (AMD EPYC).", "PBEsol single point, with a search for lower electronic states, in the DFT code, 6 runs (134 to 432 atoms): 22 to 35 s each on one H100.", "RPBE stresses of the perfect crystal, for its lattice, in the DFT code (3 atoms): 19 s on 16 vCPUs (AMD EPYC).", "RPBE single point, with a search for lower electronic states, in the DFT code, 6 runs (134 to 432 atoms): 20 to 32 s each on one H100.", "r²SCAN single point, with a search for lower electronic states, in the DFT code (135 atoms): 41 s on one H200.", "PBEsol single point, with a search for lower electronic states, in the DFT code (135 atoms): 19 s on one H200.", "RPBE single point, with a search for lower electronic states, in the DFT code (135 atoms): 23 s on one H200.", "r²SCAN single point, with a search for lower electronic states, in the DFT code, 11 runs (80 to 81 atoms): 231 to 530 s each on 8 vCPUs (AMD EPYC, AMD EPYC 9755, Intel Xeon).", "PBEsol single point, with a search for lower electronic states, in the DFT code, 6 runs (80 to 81 atoms): 78 to 185 s each on 8 vCPUs (AMD EPYC, AMD EPYC 9755).", "RPBE single point, with a search for lower electronic states, in the DFT code, 6 runs (80 to 81 atoms): 99 to 237 s each on 8 vCPUs (AMD EPYC, AMD EPYC 9755).", "r²SCAN relaxation (80 atoms): 88 s on 8 vCPUs (AMD EPYC 9755).", "rev-vdW-DF2 stresses of the perfect crystal, for its lattice, in the DFT code (3 atoms): 36 s on 16 vCPUs (Intel Xeon).", "rev-vdW-DF2 single point, with a search for lower electronic states, in the DFT code, 2 runs (80 to 81 atoms): 112 to 154 s each on 8 vCPUs (AMD EPYC, AMD EPYC 9755).", "r²SCAN relaxation (431 atoms): 16 s on one H100.", "rev-vdW-DF2 single point, with a search for lower electronic states, in the DFT code, 2 runs (431 to 432 atoms): 23 to 34 s each on one H100."]}